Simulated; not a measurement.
{"material": "Fm-3m LaS(100) on I4₁/a HfGeO₄(001)", "family": "metals on semiconductors and insulators", "design": {"substrate": "HfGeO4", "film": "LaS", "fit": 1}, "method": "One abrupt interface between two stoichiometric slabs in vacuum, at 0 K, with the film strained to the substrate. Indices are on the axes of each space group's standard setting. Each crystal was relaxed beforehand in r²SCAN+rVV10 in VASP. The learned potential PET-MAD ranked its faces and endings, and with D3 chose the arrangement, and but for magnetic metals and some other magnets set the film's thinning and inner displacements and each slab's far face, which DFT holds as they are. r²SCAN+rVV10 in our DFT code (PAW, 480 eV, dipole correction) relaxed up to 6 Å on each side of the interface, and the same atoms of each slab alone, for up to three pairs of endings. The values are those of the pair with the highest work of separation less the cost of its two cuts, which is the potential's less what the bare slabs gain in DFT. Band edges are those of the unstrained bulk crystals in HSE06, plus any spin–orbit shift from r²SCAN in VASP, lined up by the atoms' potentials in each slab's middle, and followed to the interface along any field there.", "check_against_measurements": {"summary": "The barriers were compared with published measurements on 249 pairs, whatever face was measured and with a pair's two barriers related by its measured gap, and were 0.45 eV off for electrons and 0.53 for holes (root mean square), with the largest misses on wide gaps. Their differences between two substrates under one metal beat predicting none, though for electrons only narrowly without the gaps of over 5 eV, but those between two metals on one substrate didn't: they were 0.44 eV off against 0.38, though 70% of those measured at 0.2 eV or more had the right sign. The works were compared with those of 62 pairs, mostly from liquid drops on ceramics or glass and then raised by 28% (the median by which the solid metals' calculated surface energies exceed their liquids' measured surface tensions), and were 0.76 J/m² too high on average, most of all on nitrides, SiC and diamond, and their differences were worse than predicting none (1.04 against 0.54 J/m²). The dipole is unchecked. Where two metals' barriers were calculated to differ by 0.65 eV or more, the measured difference was typically a third of that, so a ranking of metals is the calculation's, and may not hold in real contacts. The 25 electron barriers that were calculated at 0.6 eV or less, with 1.5 eV or more for holes, were 0.5 eV too low on average. About a fifth of the library was added after this comparison: most of its magnets, ordered alloys and semimetals, every crystal of over 24 atoms, and those with Pr, Nd or a noble gas. Eleven electron barriers with those metals, seven of them Cr's, were then 0.77 eV off, or 0.43 without Cr on BN, which was 2.2 eV too low. Three more were stopped unfinished.", "properties": {"electron barrier": {"bar": "missed, with an error in a change of substrate of 0.63 eV, against a bar of 0.40 and 1.31 for predicting no change", "least_change_taken_as_resolved": "0.65 eV"}, "hole barrier": {"bar": "missed, with an error in a change of substrate of 0.80 eV, against a bar of 0.40 and 1.71 for predicting no change", "least_change_taken_as_resolved": "0.8 eV"}}, "failed": {"a barrier's change between two metals on one substrate": "an error of 0.44 eV, against a bar of 0.40 and 0.38 for predicting no change", "work of separation": "an error in a change of 1.04 J/m², against a bar of 0.45 and 0.54 for predicting no change"}}, "warnings": ["Nothing tests how far the two crystals would react in time, or whether this interface could be grown. Other faces, endings or oxygen contents can give very different values."], "caution": "Some of these results are doubtful; see the notes after them.", "substrate": {"formula": "HfGeO4", "space_group": "I4_1/a", "lattice_lengths_A": [4.846, 4.846, 10.453], "face": "(001)", "cells_in_the_ending": 1, "outer_planes_before_relaxing": "O₂, HfGe at 0.9 Å, O₂ at 1.7 Å, O₂ at 2.6 Å", "on_the_relaxed_bare_face": "each element's outermost atom lies at a depth of 0.0 Å for O, 0.7 Å for Ge and 1.0 Å for Hf", "hse06_gap_eV": 6.24, "r2scan_rvv10_gap_without_spin_orbit_coupling_eV": 5.04, "spin_orbit_coupling_included": true, "bare_ionisation_energy_eV": 8.93, "bare_electron_affinity_eV": 2.69}, "film": {"formula": "LaS", "space_group": "Fm-3m", "lattice_lengths_A": [5.866, 5.866, 5.866], "face": "(100)", "cells_in_the_ending": 1, "outer_planes_before_relaxing": "LaS, LaS at 2.9 Å", "on_the_relaxed_bare_face": "each element's outermost atom lies at a depth of 0.0 Å for S and 0.2 Å for La", "note": "The lattice lengths are the unstrained crystal's, and the bare levels the strained film's.", "bare_work_function_eV": 1.99}, "fit": "5 cells of LaS(100) on 4 of HfGeO₄(001), with [031] along [100], in 93.9 Å² and 208 atoms; the film is strained by +4.5% and +4.5% in the plane and −1.7% along its normal", "values": {"electron_barrier_eV": 1.2, "hole_barrier_eV": 5.04, "work_of_separation_J_per_m2": 1.88, "shortest_distance_across_A": 2.19, "interface_dipole_eV": -1.9}, "standard_errors": {}, "definitions": {"electron_barrier_eV": "The substrate's conduction edge less the Fermi level.", "hole_barrier_eV": "The Fermi level less the substrate's valence edge.", "work_of_separation_J_per_m2": "The energy to part the interface into two relaxed slabs, with the film still strained.", "shortest_distance_across_A": "The shortest distance between an atom of the substrate and one of the film.", "interface_dipole_eV": "How far joining raises the film's levels against the substrate's, from where a common vacuum level puts them."}, "search": ["the learned potential PET-MAD, with D3's dispersion, relaxed 32 placings, and has a work of separation of 2.13 J/m² for this one", "HfGeO₄ ends, before relaxing and in one cell of its face, in O₂, HfGe at 0.9 Å, O₂ at 1.7 Å, O₂ at 2.6 Å", "LaS ends, before relaxing and in one cell of its face, in LaS, LaS at 2.9 Å"], "other_endings": [], "bonding": "shortest distance across 2.19 Å (La–O, the film's atom first); contacts within 1.17 times their covalent radii and 0.7 Å of both atoms' shortest: La–O 8.5 per nm² at 2.19–2.86 Å", "structure": {"cell_A": [[9.691, 0.0, 0.0], [0.0, 9.691, 0.0], [0.0, 0.0, 43.2]], "symbols": "O O Hf Ge O O O O Hf Ge O O O O Hf Ge O O O O Hf Ge O O O O Hf Ge O O O O Hf Ge O O O O Hf Ge O O O O Hf Ge O O O O Hf Ge O O O O Hf Ge O O O O Hf Ge O O O O Hf Ge O O O O Hf Ge O O O O Hf Ge O O O O Hf Ge O O O O Hf Ge O O O O Hf Ge O O O O Hf Ge O O O O Hf Ge O O O O Hf Ge O O O O Hf Ge O O O O Hf Ge O O O O Hf Ge O O O O Hf Ge O O O O Hf Ge O O O O Hf Ge O O O O Hf Ge O O O O Hf Ge O O La S La S La S La S La S La S La S La S La S La S La S La S La S La S La S La S La S La S La S La S", "substrate_atoms": 168, "positions_from_the_learned_potential_A": [[3.8, 3.6, 7.15], [1.05, 1.24, 7.15], [2.42, 2.42, 8.13], [0.0, 9.69, 7.87], [3.6, 0.88, 8.82], [1.24, 3.97, 8.82], [1.32, 1.58, 9.84], [3.52, 3.27, 9.84], [2.42, 9.69, 10.65], [9.69, 2.42, 10.66], [0.84, 3.73, 11.51], [4.0, 1.12, 11.51], [1.58, 1.12, 12.42], [3.26, 3.72, 12.42], [0.0, 0.0, 13.29], [2.42, 2.42, 13.29], [1.12, 3.26, 14.15], [3.72, 1.58, 14.15], [3.72, 4.01, 15.04], [1.12, 0.84, 15.04], [0.0, 2.42, 15.9], [2.42, 0.0, 15.9], [3.26, 1.3, 16.76], [1.58, 3.54, 16.76], [4.01, 3.54, 17.65], [0.84, 1.3, 17.65], [2.42, 2.42, 18.51], [0.0, 0.0, 18.51], [3.56, 0.86, 19.41], [1.27, 4.0, 19.43], [1.28, 1.55, 20.3], [3.54, 3.3, 20.24], [2.41, 9.69, 21.09], [9.64, 2.31, 21.16], [0.97, 3.49, 22.08], [3.85, 1.34, 21.99], [1.49, 1.03, 23.0], [3.29, 3.85, 22.91], [0.07, 9.36, 23.65], [2.27, 2.53, 23.53], [1.19, 3.39, 24.71], [3.4, 1.72, 24.69], [3.8, 8.45, 7.15], [1.05, 6.09, 7.15], [2.42, 7.27, 8.13], [0.0, 4.84, 7.87], [3.6, 5.72, 8.82], [1.24, 8.81, 8.82], [1.32, 6.42, 9.84], [3.52, 8.11, 9.84], [2.42, 4.84, 10.65], [9.69, 7.27, 10.66], [0.84, 8.58, 11.51], [4.0, 5.96, 11.51], [1.58, 5.97, 12.42], [3.26, 8.57, 12.42], [0.0, 4.85, 13.29], [2.42, 7.27, 13.29], [1.12, 8.11, 14.15], [3.72, 6.43, 14.15], [3.72, 8.85, 15.04], [1.12, 5.68, 15.04], [0.0, 7.27, 15.9], [2.42, 4.85, 15.9], [3.26, 6.15, 16.76], [1.58, 8.39, 16.76], [4.01, 8.39, 17.65], [0.84, 6.15, 17.65], [2.42, 7.27, 18.51], [0.0, 4.85, 18.51], [3.57, 5.69, 19.41], [1.27, 8.84, 19.41], [1.33, 6.42, 20.26], [3.55, 8.15, 20.27], [2.44, 4.86, 21.07], [9.67, 7.2, 21.05], [0.91, 8.4, 21.99], [3.94, 6.19, 21.99], [1.65, 5.88, 22.95], [3.28, 8.7, 22.94], [0.0, 4.78, 23.61], [2.63, 7.2, 23.62], [1.41, 7.99, 24.68], [3.95, 6.53, 24.62], [8.64, 3.6, 7.15], [5.89, 1.24, 7.15], [7.27, 2.42, 8.13], [4.85, 9.69, 7.87], [8.45, 0.88, 8.82], [6.09, 3.97, 8.82], [6.17, 1.58, 9.84], [8.37, 3.27, 9.84], [7.27, 9.69, 10.65], [4.85, 2.42, 10.66], [5.69, 3.73, 11.51], [8.85, 1.12, 11.51], [6.43, 1.12, 12.42], [8.11, 3.72, 12.42], [4.85, 0.0, 13.29], [7.27, 2.42, 13.29], [5.97, 3.26, 14.15], [8.57, 1.58, 14.15], [8.57, 4.01, 15.04], [5.97, 0.84, 15.04], [4.85, 2.42, 15.9], [7.27, 0.0, 15.9], [8.11, 1.3, 16.76], [6.43, 3.54, 16.76], [8.85, 3.54, 17.65], [5.68, 1.3, 17.65], [7.27, 2.42, 18.51], [4.85, 0.0, 18.51], [8.42, 0.84, 19.45], [6.14, 4.0, 19.41], [6.17, 1.57, 20.34], [8.39, 3.25, 20.37], [7.28, 9.67, 21.19], [4.86, 2.48, 21.07], [5.66, 3.79, 21.95], [8.82, 1.05, 22.13], [6.3, 1.36, 23.11], [8.08, 3.67, 23.09], [4.67, 0.36, 23.7], [7.26, 2.49, 24.23], [5.89, 3.92, 24.89], [8.92, 9.25, 25.47], [8.64, 8.45, 7.15], [5.89, 6.09, 7.15], [7.27, 7.27, 8.13], [4.85, 4.84, 7.87], [8.45, 5.72, 8.82], [6.09, 8.81, 8.82], [6.17, 6.42, 9.84], [8.37, 8.11, 9.84], [7.27, 4.84, 10.65], [4.85, 7.27, 10.66], [5.69, 8.58, 11.51], [8.85, 5.96, 11.51], [6.43, 5.97, 12.42], [8.11, 8.57, 12.42], [4.85, 4.85, 13.29], [7.27, 7.27, 13.29], [5.97, 8.11, 14.15], [8.57, 6.43, 14.15], [8.57, 8.85, 15.04], [5.97, 5.68, 15.04], [4.85, 7.27, 15.9], [7.27, 4.85, 15.9], [8.11, 6.15, 16.76], [6.43, 8.39, 16.76], [8.85, 8.39, 17.65], [5.68, 6.15, 17.65], [7.27, 7.27, 18.51], [4.85, 4.85, 18.51], [8.41, 5.69, 19.41], [6.11, 8.84, 19.45], [6.16, 6.45, 20.3], [8.36, 8.1, 20.3], [7.27, 4.86, 21.13], [4.91, 7.41, 21.09], [5.67, 8.68, 22.1], [8.96, 5.85, 21.95], [6.53, 6.0, 22.86], [8.13, 8.41, 22.91], [4.9, 4.98, 23.53], [7.14, 7.3, 24.06], [5.36, 9.4, 25.44], [8.89, 6.06, 24.86], [1.17, 9.39, 35.81], [2.14, 2.61, 36.05], [2.14, 2.61, 33.08], [1.17, 9.39, 33.07], [1.19, 9.4, 30.23], [2.12, 2.63, 30.06], [2.18, 2.63, 26.83], [1.65, 9.55, 27.47], [3.11, 5.51, 35.81], [4.08, 8.42, 36.05], [4.08, 8.42, 33.08], [3.11, 5.52, 33.07], [3.07, 5.52, 30.21], [4.11, 8.38, 30.05], [4.13, 8.13, 26.83], [3.1, 5.39, 27.35], [6.99, 7.45, 35.81], [7.96, 0.67, 36.05], [7.96, 0.67, 33.08], [6.99, 7.45, 33.07], [7.01, 7.45, 30.27], [7.93, 0.64, 30.01], [7.44, 0.6, 26.83], [6.92, 7.35, 27.45], [8.93, 3.57, 35.81], [0.21, 6.48, 36.05], [0.21, 6.48, 33.08], [8.92, 3.58, 33.07], [8.94, 3.56, 30.19], [0.21, 6.53, 30.01], [0.12, 7.22, 26.57], [8.82, 3.31, 27.36], [5.05, 1.63, 35.81], [6.02, 4.54, 36.05], [6.02, 4.55, 33.08], [5.05, 1.64, 33.07], [5.03, 1.62, 30.27], [6.03, 4.55, 30.11], [6.14, 4.49, 27.13], [4.94, 1.92, 27.51]], "relaxed_positions_A": [[3.8, 3.6, 7.15], [1.05, 1.24, 7.15], [2.42, 2.42, 8.13], [0.0, 9.69, 7.87], [3.6, 0.88, 8.82], [1.24, 3.97, 8.82], [1.32, 1.58, 9.84], [3.52, 3.27, 9.84], [2.42, 9.69, 10.65], [9.69, 2.42, 10.66], [0.84, 3.73, 11.51], [4.0, 1.12, 11.51], [1.58, 1.12, 12.42], [3.26, 3.72, 12.42], [0.0, 0.0, 13.29], [2.42, 2.42, 13.29], [1.12, 3.26, 14.15], [3.72, 1.58, 14.15], [3.72, 4.01, 15.04], [1.12, 0.84, 15.04], [0.0, 2.42, 15.9], [2.42, 0.0, 15.9], [3.26, 1.3, 16.76], [1.58, 3.54, 16.76], [4.01, 3.54, 17.65], [0.84, 1.3, 17.65], [2.42, 2.42, 18.51], [0.0, 0.0, 18.51], [3.54, 0.85, 19.36], [1.28, 4.0, 19.38], [1.26, 1.55, 20.29], [3.55, 3.29, 20.22], [2.4, 9.67, 21.12], [9.64, 2.34, 21.18], [0.92, 3.57, 22.02], [3.85, 1.27, 21.93], [1.48, 1.08, 22.99], [3.29, 3.78, 22.87], [0.04, 9.39, 23.7], [2.32, 2.51, 23.63], [1.23, 3.42, 24.71], [3.47, 1.7, 24.69], [3.8, 8.45, 7.15], [1.05, 6.09, 7.15], [2.42, 7.27, 8.13], [0.0, 4.84, 7.87], [3.6, 5.72, 8.82], [1.24, 8.81, 8.82], [1.32, 6.42, 9.84], [3.52, 8.11, 9.84], [2.42, 4.84, 10.65], [9.69, 7.27, 10.66], [0.84, 8.58, 11.51], [4.0, 5.96, 11.51], [1.58, 5.97, 12.42], [3.26, 8.57, 12.42], [0.0, 4.85, 13.29], [2.42, 7.27, 13.29], [1.12, 8.11, 14.15], [3.72, 6.43, 14.15], [3.72, 8.85, 15.04], [1.12, 5.68, 15.04], [0.0, 7.27, 15.9], [2.42, 4.85, 15.9], [3.26, 6.15, 16.76], [1.58, 8.39, 16.76], [4.01, 8.39, 17.65], [0.84, 6.15, 17.65], [2.42, 7.27, 18.51], [0.0, 4.85, 18.51], [3.54, 5.69, 19.35], [1.29, 8.84, 19.37], [1.3, 6.42, 20.24], [3.56, 8.15, 20.25], [2.43, 4.85, 21.1], [9.67, 7.21, 21.1], [0.89, 8.45, 21.96], [3.98, 6.07, 21.89], [1.63, 5.91, 22.92], [3.26, 8.62, 22.9], [0.0, 4.78, 23.65], [2.58, 7.2, 23.71], [1.36, 8.02, 24.69], [3.89, 6.39, 24.54], [8.64, 3.6, 7.15], [5.89, 1.24, 7.15], [7.27, 2.42, 8.13], [4.85, 9.69, 7.87], [8.45, 0.88, 8.82], [6.09, 3.97, 8.82], [6.17, 1.58, 9.84], [8.37, 3.27, 9.84], [7.27, 9.69, 10.65], [4.85, 2.42, 10.66], [5.69, 3.73, 11.51], [8.85, 1.12, 11.51], [6.43, 1.12, 12.42], [8.11, 3.72, 12.42], [4.85, 0.0, 13.29], [7.27, 2.42, 13.29], [5.97, 3.26, 14.15], [8.57, 1.58, 14.15], [8.57, 4.01, 15.04], [5.97, 0.84, 15.04], [4.85, 2.42, 15.9], [7.27, 0.0, 15.9], [8.11, 1.3, 16.76], [6.43, 3.54, 16.76], [8.85, 3.54, 17.65], [5.68, 1.3, 17.65], [7.27, 2.42, 18.51], [4.85, 0.0, 18.51], [8.4, 0.83, 19.4], [6.15, 4.0, 19.36], [6.15, 1.55, 20.31], [8.39, 3.24, 20.33], [7.28, 9.66, 21.22], [4.85, 2.45, 21.09], [5.67, 3.75, 21.93], [8.81, 1.07, 22.09], [6.3, 1.34, 23.13], [8.1, 3.68, 23.08], [4.68, 0.29, 23.71], [7.24, 2.51, 24.28], [5.94, 3.88, 24.86], [8.84, 9.24, 25.43], [8.64, 8.45, 7.15], [5.89, 6.09, 7.15], [7.27, 7.27, 8.13], [4.85, 4.84, 7.87], [8.45, 5.72, 8.82], [6.09, 8.81, 8.82], [6.17, 6.42, 9.84], [8.37, 8.11, 9.84], [7.27, 4.84, 10.65], [4.85, 7.27, 10.66], [5.69, 8.58, 11.51], [8.85, 5.96, 11.51], [6.43, 5.97, 12.42], [8.11, 8.57, 12.42], [4.85, 4.85, 13.29], [7.27, 7.27, 13.29], [5.97, 8.11, 14.15], [8.57, 6.43, 14.15], [8.57, 8.85, 15.04], [5.97, 5.68, 15.04], [4.85, 7.27, 15.9], [7.27, 4.85, 15.9], [8.11, 6.15, 16.76], [6.43, 8.39, 16.76], [8.85, 8.39, 17.65], [5.68, 6.15, 17.65], [7.27, 7.27, 18.51], [4.85, 4.85, 18.51], [8.39, 5.68, 19.37], [6.13, 8.84, 19.39], [6.16, 6.45, 20.26], [8.38, 8.1, 20.28], [7.27, 4.85, 21.17], [4.9, 7.36, 21.11], [5.66, 8.66, 22.05], [8.95, 5.84, 21.93], [6.5, 5.97, 22.84], [8.14, 8.42, 22.9], [4.9, 4.95, 23.53], [7.22, 7.26, 24.16], [5.17, 9.16, 25.34], [8.84, 6.18, 24.75], [1.22, 9.59, 35.84], [2.19, 2.81, 36.08], [2.19, 2.81, 33.11], [1.22, 9.59, 33.1], [1.2, 9.6, 30.25], [2.19, 2.82, 30.06], [2.24, 2.81, 27.02], [1.41, 9.77, 27.44], [3.16, 5.71, 35.84], [4.13, 8.62, 36.08], [4.13, 8.62, 33.11], [3.16, 5.72, 33.1], [3.13, 5.71, 30.23], [4.13, 8.6, 30.15], [4.19, 8.54, 27.2], [3.11, 5.64, 27.36], [7.03, 7.65, 35.84], [8.01, 0.87, 36.08], [8.01, 0.87, 33.11], [7.03, 7.65, 33.1], [7.08, 7.65, 30.27], [8.01, 0.88, 30.09], [7.91, 0.81, 27.09], [6.99, 7.51, 27.48], [8.97, 3.77, 35.84], [0.25, 6.68, 36.08], [0.25, 6.68, 33.11], [8.97, 3.78, 33.1], [8.98, 3.8, 30.2], [0.26, 6.71, 30.03], [0.13, 7.18, 26.74], [8.94, 3.74, 27.31], [5.1, 1.84, 35.84], [6.07, 4.75, 36.08], [6.07, 4.75, 33.11], [5.1, 1.84, 33.1], [5.1, 1.81, 30.27], [6.06, 4.73, 30.12], [6.11, 4.64, 27.19], [5.08, 1.89, 27.46]], "largest_force_eV_per_A": 0.138}, "notes_on_the_results": {"known_limit": "Against measurements of liquid metals on crystals with a gap, this method's works of separation did worse than predicting no change. They are those of ideal, clean faces, and can be many times the measured ones, above all on diamond, SiC and nitrides. Our DFT code often warns that a k-mesh, which is shifted off Γ, lacks the crystal's symmetry. For 107 bulk crystals with that warning, the HSE06 gaps were within 0.1 eV of VASP's. Its effect on the slabs is untested. ", "warnings": ["The joined cell has rearranged, moving an atom of O in HfGeO₄ by 2.2 Å, and another search could end elsewhere.", "The crystals have begun to react or mix, and the values include that. These atoms have lost at least half of their shortest bonds to their own crystal, and are bonded to the other: 2 O of HfGeO₄ (from Ge to La)."]}, "run_times": ["structure search with the learned potential PET-MAD and D3 (208 atoms): 1,061 s on 16 vCPUs (AMD EPYC).", "r²SCAN+rVV10 potentials and edges of a bulk crystal in our DFT code (12 atoms): 6 s on 16 vCPUs (AMD EPYC).", "HSE06 band edges of a bulk crystal in our DFT code (12 atoms): 11 s on 16 vCPUs (AMD EPYC).", "r²SCAN+rVV10 relaxation of a slab in our DFT code, 3 runs (40 to 208 atoms): 40 to 1,347 s each on 16 vCPUs (AMD EPYC, Intel Xeon).", "r²SCAN+rVV10 single point of a slab in our DFT code (208 atoms): 301 s on 60 vCPUs (Intel Xeon).", "r²SCAN+rVV10 single point of a slab in our DFT code, 2 runs (40 to 168 atoms): 25 to 372 s each on 16 vCPUs (AMD EPYC)."]}